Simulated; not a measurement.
{"material": "amorphous Si₈₀La₂₀ oxide", "family": "silicate, aluminate and oxynitride glasses", "design": {"Al": 0, "Mg": 0, "Sr": 0, "La": 20, "Y": 0, "Sc": 0, "Ta": 0, "Ti": 0, "nitrogen": 0}, "nominal_atomic_percent": {"Si": 27.59, "La": 6.9, "O": 65.52}, "method": "One small cell of this glass, which a learned potential quenched from the melt. r²SCAN in the DFT code relaxed the atoms without spin, in a cell whose volume the potential had set, and HSE06 was run on the result. A gap lies between a cell's highest filled and lowest empty levels at Γ, so tail and defect states count. The formation energy is from the elements' crystals and O₂ and N₂ molecules, with no correction. The quench is many orders of magnitude faster than any real melt's, and the glass has no hydrogen or pores, so a deposited film may be denser or lighter. This composition may crystallise or unmix when it is really melted.", "check_against_measurements": "None of these values has been checked against measurements.", "atoms_in_the_cell": {"La": 6, "O": 53, "Si": 22}, "shows_crystalline_order": false, "formation_energy_ev_per_atom": -3.085, "r2scan_gap_ev": 4.749, "hse06_gap_ev": 5.905, "relaxation": {"converged": true, "steps": 6, "energy_change_ev": -0.122, "largest_force_left_ev_per_angstrom": 0.076}, "structure_from_the_learned_potential": {"cubic_cell_side_angstrom": 10.733, "positions_angstrom": {"La": [[2.683, 5.951, 5.084], [0.642, 9.142, 2.681], [9.027, 1.042, 0.337], [5.728, 4.223, 0.891], [9.237, 0.028, 7.488], [8.088, 3.845, 8.322]], "O": [[0.588, 5.127, 10.424], [2.386, 0.911, 10.446], [9.811, 8.574, 7.324], [5.141, 0.095, 4.316], [2.978, 5.764, 9.255], [7.375, 1.439, 8.055], [0.41, 10.204, 0.663], [1.581, 0.019, 6.761], [9.783, 4.004, 4.941], [3.157, 2.078, 6.319], [0.626, 6.827, 8.626], [3.755, 0.466, 1.983], [1.807, 4.277, 3.984], [9.563, 7.917, 2.223], [0.713, 2.019, 5.312], [3.832, 4.439, 7.221], [9.033, 5.519, 1.242], [8.086, 10.013, 9.77], [8.821, 0.55, 2.52], [9.376, 3.409, 10.476], [4.522, 6.884, 1.422], [1.746, 9.514, 9.046], [5.614, 5.105, 9.191], [8.905, 1.415, 5.1], [9.697, 2.617, 7.208], [5.703, 8.686, 3.057], [2.367, 7.304, 3.017], [4.932, 2.267, 8.227], [8.296, 5.358, 6.626], [1.997, 7.204, 0.386], [4.541, 5.055, 4.328], [0.176, 3.993, 1.961], [1.666, 8.12, 6.707], [10.65, 0.703, 9.251], [5.631, 0.162, 9.738], [7.059, 6.758, 1.994], [6.182, 8.693, 8.406], [5.685, 8.621, 5.732], [7.596, 9.962, 4.547], [6.134, 8.678, 0.37], [2.561, 0.418, 4.326], [8.776, 6.156, 3.988], [4.255, 2.656, 0.443], [2.744, 4.991, 1.661], [5.588, 3.106, 5.752], [10.237, 10.042, 4.418], [6.808, 2.554, 10.22], [6.354, 3.66, 3.021], [4.512, 6.888, 7.376], [2.078, 2.411, 1.904], [3.838, 9.436, 7.38], [4.183, 2.446, 3.698], [10.666, 6.33, 5.987]], "Si": [[9.302, 5.498, 5.392], [1.546, 6.26, 9.827], [2.235, 9.461, 7.502], [8.895, 0.121, 4.057], [1.727, 3.9, 2.442], [4.403, 2.933, 6.869], [5.865, 7.817, 1.711], [3.153, 1.63, 0.948], [6.124, 1.575, 9.1], [5.103, 8.417, 7.235], [9.965, 2.572, 5.625], [4.329, 5.554, 8.355], [2.902, 6.624, 1.649], [6.059, 9.509, 4.413], [0.194, 7.461, 7.188], [6.546, 9.531, 9.773], [1.139, 10.694, 10.03], [3.951, 0.868, 3.551], [10.156, 4.507, 0.636], [8.665, 6.616, 2.416], [5.251, 3.617, 4.18], [2.004, 1.161, 5.675]]}}, "structure_relaxed_by_dft": {"cubic_cell_side_angstrom": 10.733, "positions_angstrom": {"La": [[2.77, 5.928, 5.079], [0.515, 9.105, 2.694], [9.036, 1.028, 0.376], [5.698, 4.213, 0.892], [9.197, 0.005, 7.507], [8.123, 3.841, 8.337]], "O": [[0.545, 5.119, 10.388], [2.37, 0.937, 10.416], [9.808, 8.557, 7.34], [5.119, 0.087, 4.296], [2.974, 5.733, 9.223], [7.379, 1.438, 8.079], [0.44, 10.236, 0.693], [1.608, 0.053, 6.783], [9.84, 4.022, 4.911], [3.172, 2.112, 6.332], [0.642, 6.793, 8.564], [3.705, 0.465, 1.985], [1.861, 4.279, 3.976], [9.453, 7.905, 2.205], [0.719, 2.024, 5.33], [3.895, 4.462, 7.183], [8.997, 5.502, 1.216], [8.064, 10.017, 9.771], [8.924, 0.387, 2.525], [9.394, 3.367, 10.532], [4.478, 6.949, 1.423], [1.728, 9.523, 9.047], [5.628, 5.134, 9.197], [8.917, 1.448, 5.036], [9.674, 2.61, 7.184], [5.745, 8.669, 3.086], [2.308, 7.303, 2.995], [4.966, 2.309, 8.241], [8.348, 5.35, 6.625], [1.973, 7.18, 0.352], [4.596, 5.037, 4.303], [0.197, 4.079, 1.986], [1.67, 8.156, 6.695], [10.618, 0.682, 9.261], [5.605, 0.171, 9.736], [6.997, 6.707, 1.974], [6.177, 8.705, 8.426], [5.669, 8.642, 5.758], [7.583, 9.995, 4.606], [6.135, 8.712, 0.404], [2.564, 0.463, 4.344], [8.746, 6.123, 3.966], [4.249, 2.627, 0.457], [2.768, 5.001, 1.637], [5.614, 3.075, 5.731], [10.217, 9.978, 4.532], [6.813, 2.541, 10.252], [6.416, 3.626, 3.012], [4.518, 6.902, 7.396], [2.056, 2.427, 1.887], [3.837, 9.445, 7.413], [4.207, 2.458, 3.659], [10.679, 6.372, 5.924]], "Si": [[9.32, 5.498, 5.365], [1.536, 6.235, 9.791], [2.23, 9.479, 7.51], [8.921, 0.088, 4.094], [1.75, 3.922, 2.431], [4.446, 2.942, 6.861], [5.845, 7.818, 1.721], [3.125, 1.627, 0.942], [6.131, 1.584, 9.121], [5.092, 8.424, 7.263], [9.964, 2.585, 5.605], [4.347, 5.551, 8.353], [2.868, 6.641, 1.635], [6.055, 9.519, 4.433], [0.199, 7.477, 7.144], [6.528, 9.551, 9.794], [1.121, 10.7, 10.036], [3.935, 0.882, 3.543], [10.149, 4.504, 0.648], [8.603, 6.578, 2.396], [5.309, 3.593, 4.161], [2.017, 1.189, 5.696]]}}, "run_times": ["a learned potential's quench at 7 K/ps in LAMMPS, 4 melts to a run, 4 runs (400 to 403 atoms): 2,944 to 3,125 s each on 4 vCPUs (AMD EPYC, Intel Xeon).", "a learned potential's quench of 6 small cells in LAMMPS (81 atoms): 172 s on 4 vCPUs (AMD EPYC).", "r²SCAN relaxation, 6 runs (79 to 81 atoms): 51 to 128 s each on 16 vCPUs (Intel Xeon).", "r²SCAN single point, 6 runs (79 to 81 atoms): 8 to 15 s each on 16 vCPUs (Intel Xeon).", "HSE06 single point, 6 runs (79 to 81 atoms): 19 to 40 s each on 16 vCPUs (Intel Xeon)."]}